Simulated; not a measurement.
{"material": "I4/mmm Pt₂Si(112) on P-3m1 Ge₂Sb₂Te₅(0001)", "family": "metals on semiconductors and insulators", "design": {"substrate": "Ge2Sb2Te5", "film": "Pt2Si", "fit": 1}, "method": "One abrupt interface between two stoichiometric slabs in vacuum, at 0 K, with the film strained to the substrate. Indices are on the axes of each space group's standard setting. Each crystal was relaxed beforehand in r²SCAN+rVV10 in VASP. The learned potential PET-MAD ranked its faces and endings, and with D3 chose the arrangement, and but for magnetic metals and some other magnets set the film's thinning and inner displacements and each slab's far face, which DFT holds as they are. r²SCAN+rVV10 in our DFT code (PAW, 480 eV, dipole correction) relaxed up to 6 Å on each side of the interface, and the same atoms of each slab alone, for up to three pairs of endings. The values are those of the pair with the highest work of separation less the cost of its two cuts, which is the potential's less what the bare slabs gain in DFT. Band edges are those of the unstrained bulk crystals in HSE06, plus any spin–orbit shift from r²SCAN in VASP, lined up by the atoms' potentials in each slab's middle, and followed to the interface along any field there.", "check_against_measurements": {"summary": "The barriers were compared with published measurements on 249 pairs, whatever face was measured and with a pair's two barriers related by its measured gap, and were 0.45 eV off for electrons and 0.53 for holes (root mean square), with the largest misses on wide gaps. Their differences between two substrates under one metal beat predicting none, though for electrons only narrowly without the gaps of over 5 eV, but those between two metals on one substrate didn't: they were 0.44 eV off against 0.38, though 70% of those measured at 0.2 eV or more had the right sign. The works were compared with those of 62 pairs, mostly from liquid drops on ceramics or glass and then raised by 28% (the median by which the solid metals' calculated surface energies exceed their liquids' measured surface tensions), and were 0.76 J/m² too high on average, most of all on nitrides, SiC and diamond, and their differences were worse than predicting none (1.04 against 0.54 J/m²). The dipole is unchecked. Where two metals' barriers were calculated to differ by 0.65 eV or more, the measured difference was typically a third of that, so a ranking of metals is the calculation's, and may not hold in real contacts. The 25 electron barriers that were calculated at 0.6 eV or less, with 1.5 eV or more for holes, were 0.5 eV too low on average. About a fifth of the library was added after this comparison: most of its magnets, ordered alloys and semimetals, every crystal of over 24 atoms, and those with Pr, Nd or a noble gas. Eleven electron barriers with those metals, seven of them Cr's, were then 0.77 eV off, or 0.43 without Cr on BN, which was 2.2 eV too low. Three more were stopped unfinished.", "properties": {"electron barrier": {"bar": "missed, with an error in a change of substrate of 0.63 eV, against a bar of 0.40 and 1.31 for predicting no change", "least_change_taken_as_resolved": "0.65 eV"}, "hole barrier": {"bar": "missed, with an error in a change of substrate of 0.80 eV, against a bar of 0.40 and 1.71 for predicting no change", "least_change_taken_as_resolved": "0.8 eV"}}, "failed": {"a barrier's change between two metals on one substrate": "an error of 0.44 eV, against a bar of 0.40 and 0.38 for predicting no change", "work of separation": "an error in a change of 1.04 J/m², against a bar of 0.45 and 0.54 for predicting no change"}}, "known_limit": "Against measurements of liquid metals on crystals with a gap, this method's works of separation did worse than predicting no change. They are those of ideal, clean faces, and can be many times the measured ones, above all on diamond, SiC and nitrides.", "warnings": ["Spin–orbit coupling may close or invert Ge₂Sb₂Te₅'s gap, which these edges don't allow for, so they may be out by a few tenths of an eV.", "Ge₂Sb₂Te₅ is a small ordered cell, which stands for a crystal whose mixed atoms are usually disordered. Its gap and band edges may differ from a random one's by a few tenths of an eV.", "Nothing tests how far the two crystals would react in time, or whether this interface could be grown. Other faces, endings or oxygen contents can give very different values."], "substrate": {"formula": "Ge2Sb2Te5", "space_group": "P-3m1", "lattice_lengths_A": [4.243, 4.243, 17.33], "face": "(0001)", "cells_in_the_ending": 1, "outer_planes_before_relaxing": "Te, Sb at 1.7 Å", "on_the_relaxed_bare_face": "each element's outermost atom lies at a depth of 0.0 Å for Te, 1.7 Å for Sb and 5.4 Å for Ge", "hse06_gap_eV": 0.33, "r2scan_rvv10_gap_without_spin_orbit_coupling_eV": 0.37, "spin_orbit_coupling_included": true, "bare_ionisation_energy_eV": 4.69, "bare_electron_affinity_eV": 4.35}, "film": {"formula": "Pt2Si", "space_group": "I4/mmm", "lattice_lengths_A": [3.938, 3.938, 5.954], "face": "(112)", "cells_in_the_ending": 1, "outer_planes_before_relaxing": "Pt₂Si, Pt₂Si at 2.0 Å", "on_the_relaxed_bare_face": "each element's outermost atom lies at a depth of 0.0 Å for Si and 0.1 Å for Pt", "note": "The lattice lengths are the unstrained crystal's, and the bare levels the strained film's.", "bare_work_function_eV": 5.34}, "fit": "4 cells of Pt₂Si(112) on 6 of Ge₂Sb₂Te₅(0001), with [11-1] along [11-20], in 93.6 Å² and 180 atoms; the film is strained by +4.1% and −1.0% in the plane and −1.5% along its normal", "values": {"electron_barrier_eV": 0.1, "hole_barrier_eV": 0.23, "work_of_separation_J_per_m2": 0.84, "shortest_distance_across_A": 2.77, "interface_dipole_eV": 0.89}, "standard_errors": {}, "definitions": {"electron_barrier_eV": "The substrate's conduction edge less the Fermi level.", "hole_barrier_eV": "The Fermi level less the substrate's valence edge.", "work_of_separation_J_per_m2": "The energy to part the interface into two relaxed slabs, with the film still strained.", "shortest_distance_across_A": "The shortest distance between an atom of the substrate and one of the film.", "interface_dipole_eV": "How far joining raises the film's levels against the substrate's, from where a common vacuum level puts them."}, "search": ["the learned potential PET-MAD, with D3's dispersion, relaxed 32 placings, and has a work of separation of 1.04 J/m² for this one", "Ge₂Sb₂Te₅ ends, before relaxing and in one cell of its face, in Te, Sb at 1.7 Å", "Pt₂Si ends, before relaxing and in one cell of its face, in Pt₂Si, Pt₂Si at 2.0 Å"], "other_endings": [], "bonding": "shortest distance across 2.77 Å (Pt–Te, the film's atom first); contacts within 1.17 times their covalent radii and 0.7 Å of both atoms' shortest: Pt–Te 8.6 per nm² at 2.77–2.81 Å", "structure": {"cell_A": [[4.243, 0.0, 0.0], [0.0, 22.049, 0.0], [0.0, 0.0, 57.6]], "symbols": "Te Sb Te Ge Te Ge Te Sb Te Te Sb Te Ge Te Ge Te Sb Te Te Sb Te Ge Te Ge Te Sb Te Te Sb Te Ge Te Ge Te Sb Te Te Sb Te Ge Te Ge Te Sb Te Te Sb Te Ge Te Ge Te Sb Te Te Sb Te Ge Te Ge Te Sb Te Te Sb Te Ge Te Ge Te Sb Te Te Sb Te Ge Te Ge Te Sb Te Te Sb Te Ge Te Ge Te Sb Te Te Sb Te Ge Te Ge Te Sb Te Te Sb Te Ge Te Ge Te Sb Te Pt Pt Si Pt Pt Si Pt Pt Si Pt Pt Si Pt Pt Si Pt Pt Si Pt Pt Si Pt Pt Si Pt Pt Si Pt Pt Si Pt Pt Si Pt Pt Si Pt Pt Si Pt Pt Si Pt Pt Si Pt Pt Si Pt Pt Si Pt Pt Si Pt Pt Si Pt Pt Si Pt Pt Si Pt Pt Si Pt Pt Si Pt Pt Si", "substrate_atoms": 108, "positions_from_the_learned_potential_A": [[2.12, 1.23, 6.81], [0.01, 0.0, 8.51], [0.0, 2.45, 10.53], [2.12, 1.22, 12.19], [0.0, 0.0, 13.91], [4.24, 2.45, 15.63], [2.12, 1.22, 17.28], [0.0, 0.0, 19.31], [4.24, 2.45, 21.02], [2.12, 1.22, 24.13], [0.0, 0.0, 25.83], [4.24, 2.45, 27.86], [2.12, 1.22, 29.52], [0.0, 0.0, 31.24], [4.24, 2.45, 32.96], [2.04, 1.16, 34.67], [4.23, 22.0, 36.73], [0.06, 2.55, 38.29], [0.0, 4.9, 6.81], [2.13, 3.68, 8.51], [2.12, 6.13, 10.53], [4.24, 4.9, 12.19], [2.12, 3.67, 13.91], [2.12, 6.12, 15.63], [4.24, 4.9, 17.28], [2.12, 3.67, 19.31], [2.12, 6.12, 21.02], [4.24, 4.9, 24.13], [2.12, 3.67, 25.83], [2.12, 6.12, 27.86], [4.24, 4.9, 29.52], [2.12, 3.67, 31.24], [2.12, 6.12, 32.96], [0.03, 4.95, 34.61], [2.12, 3.68, 36.5], [2.04, 6.01, 38.35], [2.12, 8.58, 6.81], [0.01, 7.35, 8.51], [0.0, 9.8, 10.53], [2.12, 8.57, 12.19], [0.0, 7.35, 13.91], [4.24, 9.8, 15.63], [2.12, 8.57, 17.28], [0.0, 7.35, 19.31], [4.24, 9.8, 21.02], [2.12, 8.57, 24.13], [0.0, 7.35, 25.83], [4.24, 9.8, 27.86], [2.12, 8.57, 29.52], [0.0, 7.35, 31.24], [4.24, 9.8, 32.96], [2.09, 8.57, 34.67], [0.07, 7.39, 36.61], [0.21, 9.79, 38.6], [0.0, 12.25, 6.81], [2.13, 11.03, 8.51], [2.12, 13.48, 10.53], [0.0, 12.25, 12.19], [2.12, 11.02, 13.91], [2.12, 13.47, 15.63], [0.0, 12.25, 17.28], [2.12, 11.02, 19.31], [2.12, 13.47, 21.02], [0.0, 12.25, 24.13], [2.12, 11.02, 25.83], [2.12, 13.47, 27.86], [0.0, 12.25, 29.52], [2.12, 11.02, 31.24], [2.12, 13.47, 32.96], [0.07, 12.19, 34.65], [2.13, 11.0, 36.72], [2.03, 13.59, 38.33], [2.12, 15.93, 6.81], [0.01, 14.7, 8.51], [0.0, 17.15, 10.53], [2.12, 15.92, 12.19], [4.24, 14.7, 13.91], [4.24, 17.15, 15.63], [2.12, 15.92, 17.28], [4.24, 14.7, 19.31], [4.24, 17.15, 21.02], [2.12, 15.92, 24.13], [4.24, 14.7, 25.83], [4.24, 17.15, 27.86], [2.12, 15.92, 29.52], [4.24, 14.7, 31.24], [4.24, 17.15, 32.96], [2.08, 15.96, 34.62], [4.23, 14.7, 36.51], [0.05, 17.05, 38.29], [0.0, 19.6, 6.81], [2.13, 18.38, 8.51], [2.12, 20.83, 10.53], [4.24, 19.6, 12.19], [2.12, 18.37, 13.91], [2.12, 20.82, 15.63], [4.24, 19.6, 17.28], [2.12, 18.37, 19.31], [2.12, 20.82, 21.02], [4.24, 19.6, 24.13], [2.12, 18.37, 25.83], [2.12, 20.82, 27.86], [4.24, 19.6, 29.52], [2.12, 18.37, 31.24], [2.12, 20.82, 32.96], [0.02, 19.59, 34.64], [2.05, 18.42, 36.59], [1.89, 20.81, 38.64], [3.45, 0.1, 50.67], [3.45, 19.48, 50.67], [1.32, 20.82, 50.79], [1.3, 19.42, 48.77], [1.3, 0.16, 48.77], [3.41, 1.52, 48.81], [3.34, 0.13, 46.8], [3.34, 19.45, 46.8], [1.21, 20.81, 46.8], [1.13, 19.42, 44.82], [1.13, 0.15, 44.82], [3.23, 1.53, 44.82], [3.18, 0.12, 42.87], [3.17, 19.46, 42.87], [1.06, 20.81, 42.79], [0.88, 19.43, 40.81], [0.91, 0.15, 40.85], [3.02, 1.49, 40.91], [3.45, 16.64, 50.67], [3.45, 13.97, 50.67], [1.32, 15.31, 50.79], [1.3, 13.9, 48.77], [1.3, 16.7, 48.77], [3.41, 18.06, 48.81], [3.34, 16.66, 46.8], [3.34, 13.93, 46.8], [1.21, 15.3, 46.8], [1.13, 13.92, 44.8], [1.1, 16.68, 44.8], [3.24, 18.04, 44.82], [3.13, 16.66, 42.83], [3.18, 13.94, 42.84], [1.04, 15.3, 42.76], [0.96, 13.88, 40.84], [0.98, 16.72, 40.84], [3.02, 18.1, 40.91], [3.45, 11.12, 50.67], [3.45, 8.46, 50.67], [1.32, 9.79, 50.79], [1.3, 8.39, 48.77], [1.3, 11.18, 48.77], [3.41, 12.55, 48.81], [3.34, 11.15, 46.8], [3.34, 8.42, 46.8], [1.21, 9.79, 46.8], [1.1, 8.4, 44.82], [1.1, 11.18, 44.82], [3.24, 12.56, 44.82], [3.14, 11.14, 42.87], [3.15, 8.44, 42.87], [1.03, 9.79, 42.8], [1.02, 8.39, 40.85], [1.01, 11.19, 40.87], [3.14, 12.51, 40.9], [3.45, 5.61, 50.67], [3.45, 2.95, 50.67], [1.32, 4.28, 50.79], [1.3, 2.88, 48.77], [1.3, 5.67, 48.77], [3.41, 7.04, 48.81], [3.34, 5.64, 46.8], [3.34, 2.91, 46.8], [1.21, 4.28, 46.8], [1.09, 2.89, 44.8], [1.12, 5.66, 44.8], [3.24, 7.02, 44.82], [3.15, 5.64, 42.83], [3.11, 2.92, 42.84], [1.02, 4.29, 42.76], [0.94, 2.85, 40.85], [0.9, 5.68, 40.81], [3.11, 7.08, 40.9]], "relaxed_positions_A": [[2.12, 1.23, 6.81], [0.01, 0.0, 8.51], [0.0, 2.45, 10.53], [2.12, 1.22, 12.19], [0.0, 0.0, 13.91], [4.24, 2.45, 15.63], [2.12, 1.22, 17.28], [0.0, 0.0, 19.31], [4.24, 2.45, 21.02], [2.12, 1.22, 24.13], [0.0, 0.0, 25.83], [4.24, 2.45, 27.86], [2.12, 1.22, 29.52], [0.0, 0.0, 31.24], [4.24, 2.45, 32.96], [2.05, 1.15, 34.64], [4.21, 22.06, 36.79], [0.03, 2.58, 38.28], [0.0, 4.9, 6.81], [2.13, 3.68, 8.51], [2.12, 6.13, 10.53], [4.24, 4.9, 12.19], [2.12, 3.67, 13.91], [2.12, 6.12, 15.63], [4.24, 4.9, 17.28], [2.12, 3.67, 19.31], [2.12, 6.12, 21.02], [4.24, 4.9, 24.13], [2.12, 3.67, 25.83], [2.12, 6.12, 27.86], [4.24, 4.9, 29.52], [2.12, 3.67, 31.24], [2.12, 6.12, 32.96], [0.0, 4.92, 34.55], [2.13, 3.7, 36.46], [2.07, 5.97, 38.36], [2.12, 8.58, 6.81], [0.01, 7.35, 8.51], [0.0, 9.8, 10.53], [2.12, 8.57, 12.19], [0.0, 7.35, 13.91], [4.24, 9.8, 15.63], [2.12, 8.57, 17.28], [0.0, 7.35, 19.31], [4.24, 9.8, 21.02], [2.12, 8.57, 24.13], [0.0, 7.35, 25.83], [4.24, 9.8, 27.86], [2.12, 8.57, 29.52], [0.0, 7.35, 31.24], [4.24, 9.8, 32.96], [2.09, 8.56, 34.69], [0.11, 7.44, 36.69], [0.23, 9.79, 38.67], [0.0, 12.25, 6.81], [2.13, 11.03, 8.51], [2.12, 13.48, 10.53], [0.0, 12.25, 12.19], [2.12, 11.02, 13.91], [2.12, 13.47, 15.63], [0.0, 12.25, 17.28], [2.12, 11.02, 19.31], [2.12, 13.47, 21.02], [0.0, 12.25, 24.13], [2.12, 11.02, 25.83], [2.12, 13.47, 27.86], [0.0, 12.25, 29.52], [2.12, 11.02, 31.24], [2.12, 13.47, 32.96], [0.06, 12.19, 34.62], [2.15, 11.06, 36.8], [2.06, 13.63, 38.34], [2.12, 15.93, 6.81], [0.01, 14.7, 8.51], [0.0, 17.15, 10.53], [2.12, 15.92, 12.19], [4.24, 14.7, 13.91], [4.24, 17.15, 15.63], [2.12, 15.92, 17.28], [4.24, 14.7, 19.31], [4.24, 17.15, 21.02], [2.12, 15.92, 24.13], [4.24, 14.7, 25.83], [4.24, 17.15, 27.86], [2.12, 15.92, 29.52], [4.24, 14.7, 31.24], [4.24, 17.15, 32.96], [2.11, 15.94, 34.56], [4.2, 14.72, 36.47], [0.01, 17.04, 38.29], [0.0, 19.6, 6.81], [2.13, 18.38, 8.51], [2.12, 20.83, 10.53], [4.24, 19.6, 12.19], [2.12, 18.37, 13.91], [2.12, 20.82, 15.63], [4.24, 19.6, 17.28], [2.12, 18.37, 19.31], [2.12, 20.82, 21.02], [4.24, 19.6, 24.13], [2.12, 18.37, 25.83], [2.12, 20.82, 27.86], [4.24, 19.6, 29.52], [2.12, 18.37, 31.24], [2.12, 20.82, 32.96], [0.02, 19.59, 34.63], [2.01, 18.48, 36.66], [1.88, 20.81, 38.68], [3.44, 0.11, 50.71], [3.44, 19.49, 50.71], [1.31, 20.82, 50.84], [1.29, 19.42, 48.82], [1.29, 0.17, 48.81], [3.4, 1.53, 48.85], [3.33, 0.14, 46.85], [3.33, 19.45, 46.85], [1.21, 20.82, 46.85], [1.14, 19.43, 44.87], [1.14, 0.16, 44.87], [3.26, 1.54, 44.86], [3.19, 0.12, 42.92], [3.18, 19.47, 42.92], [1.07, 20.81, 42.86], [0.92, 19.43, 40.9], [0.94, 0.17, 40.93], [3.02, 1.5, 40.95], [3.44, 16.64, 50.71], [3.44, 13.98, 50.71], [1.31, 15.31, 50.84], [1.29, 13.91, 48.82], [1.29, 16.7, 48.81], [3.4, 18.07, 48.85], [3.33, 16.67, 46.85], [3.33, 13.94, 46.85], [1.21, 15.31, 46.85], [1.13, 13.93, 44.84], [1.13, 16.7, 44.86], [3.26, 18.05, 44.86], [3.14, 16.67, 42.89], [3.18, 13.95, 42.89], [1.05, 15.33, 42.83], [0.97, 13.89, 40.91], [0.94, 16.72, 40.88], [3.02, 18.09, 40.96], [3.44, 11.13, 50.71], [3.44, 8.47, 50.71], [1.31, 9.8, 50.84], [1.29, 8.4, 48.82], [1.29, 11.19, 48.81], [3.4, 12.55, 48.85], [3.33, 11.16, 46.85], [3.33, 8.43, 46.85], [1.21, 9.8, 46.85], [1.13, 8.4, 44.87], [1.12, 11.19, 44.87], [3.24, 12.56, 44.87], [3.16, 11.15, 42.93], [3.17, 8.44, 42.93], [1.05, 9.79, 42.88], [1.03, 8.39, 40.93], [1.04, 11.21, 40.95], [3.16, 12.51, 40.95], [3.44, 5.62, 50.71], [3.44, 2.95, 50.71], [1.31, 4.29, 50.84], [1.29, 2.89, 48.82], [1.29, 5.68, 48.81], [3.4, 7.04, 48.85], [3.33, 5.65, 46.85], [3.33, 2.92, 46.85], [1.21, 4.28, 46.85], [1.13, 2.9, 44.86], [1.13, 5.66, 44.84], [3.25, 7.03, 44.87], [3.18, 5.64, 42.88], [3.14, 2.93, 42.89], [1.05, 4.27, 42.82], [0.93, 2.87, 40.89], [0.94, 5.69, 40.89], [3.14, 7.09, 40.95]], "largest_force_eV_per_A": 0.022}, "run_times": ["structure search with the learned potential PET-MAD and D3 (180 atoms): 190 s on 16 vCPUs (AMD EPYC).", "r²SCAN+rVV10 potentials and edges of a bulk crystal in our DFT code (9 atoms): 9 s on 16 vCPUs (AMD EPYC).", "HSE06 band edges of a bulk crystal in our DFT code (9 atoms): 17 s on 16 vCPUs (AMD EPYC).", "r²SCAN+rVV10 relaxation of a slab in our DFT code, 3 runs (72 to 180 atoms): 224 to 1,300 s each on 16 vCPUs (Intel Xeon).", "r²SCAN+rVV10 single point of a slab in our DFT code (180 atoms): 305 s on 60 vCPUs (AMD EPYC).", "r²SCAN+rVV10 single point of a slab in our DFT code, 2 runs (72 to 108 atoms): 114 to 631 s each on 16 vCPUs (Intel Xeon)."]}